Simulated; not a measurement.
{"formula": "LaAg", "space_group": "Cmcm", "property": "plasma frequency and Fermi velocity", "method": {"name": "r²SCAN", "program": "The DFT code and BoltzTraP2 26.3.1", "known_error": "In our tests on 28 metals, its plasma frequencies missed the measured ones by 13% in the median and were mostly too high, most of all in the magnets Fe and FeSn, at 1.7 and 2.6 times the measured."}, "notes": ["BoltzTraP2 interpolated the bands from 2090 irreducible k-points. The sums over the Fermi surface are at 300 K, without spin–orbit coupling. The plasma frequency is Drude's, unscreened. All electrons are taken to have one mean free path λ, which isn't calculated. Correlations that make electrons heavier are left out.", "These are the figures of the magnetic order that is given, and can change much with that order."], "caution": "The crystal's structure or ground state is in some doubt; see the notes after the results.", "values": {"plasma_frequency_eV": 3.33, "rms_fermi_velocity_1e5_m_per_s": 3.62, "resistivity_times_mean_free_path_1e-16_ohm_m2": 17.5, "lowest_plasma_frequency_eV": 3.23, "highest_plasma_frequency_eV": 3.47, "resistivity_times_mean_free_path_along_best_axis_1e-16_ohm_m2": 17.0, "resistivity_times_mean_free_path_along_worst_axis_1e-16_ohm_m2": 18.0, "spin_polarisation_of_current_percent": -10}, "structure": {"cell": {"a": 4.071, "b": 11.531, "c": 4.897}, "sites": [["La", "4c", 0, 0.1423, 0.25], ["Ag", "4c", 0, 0.4265, 0.25]], "relaxed_in": "r²SCAN", "starting_structure": "a guess, made by putting other elements into another crystal's structure, and relaxing or resizing it with learned potentials"}, "ground_state": {"method": "r²SCAN", "program": "dft", "energy_above_hull_meV_per_atom": 10, "magnetic_order": "ferromagnetic", "kind_of_order_is_decided_in_this_method": false}, "notes_on_the_results": {"notes": ["The plasma frequency is 3.47 eV along a, 3.28 along b and 3.23 along c, with a root mean square of 3.33.", "The resistivity times λ is 17.0 × 10⁻¹⁶ Ω m² along a, 17.7 along b and 18.0 along c, with a harmonic mean of 17.5.", "The mean plasma frequency is 2.24 eV for the majority spin and 2.46 eV for the minority spin, which add in squares. In these sums the two spins have 0.52 and 0.40 states per eV and atom, with root-mean-square velocities of 3.24 and 4.06 × 10⁵ m/s. With one relaxation time, the current's spin polarisation is 10%, in favour of the minority spin.", "The remaining notes are on the crystal's structure and ground state.", "The crystal lies 10 meV per atom above another structure of this formula, one built by analogy with a form of LaAu, in space group Pnma.", "The magnetic order is undecided, since a rougher run with opposed spins, which are slight within the atomic spheres, ended near or below parallel spins and wasn't followed up. DFT often gives a metal weak moments that the real one lacks, so this one's may not be real."]}, "run_times": {"this_property": ["r²SCAN single point with band energies, 8 runs (4 atoms, 1,920 k-points, spin-polarised): from 18 s (bands at 318 k-points) to 43 s (bands at 1,045 k-points) on 16 vCPUs, summing to 4.0 min.", "BoltzTraP2, band interpolation and Boltzmann transport, 4 runs (4 atoms): from 5 s (9 bands, 318 irreducible k-points) to 25 s (9 bands, 2,090 irreducible k-points) on 4 vCPUs (Intel Xeon), summing to 43 s.", "Together these used 67 vCPU-minutes."]}}